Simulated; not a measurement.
{"formula": "Th2AuSi3", "space_group": "P-6m2", "property": "orbital make-up of the electronic states", "method": {"name": "r²SCAN, with Löwdin's projections of the states", "program": "our DFT code", "known_error": "In our tests on 61 crystals, our DFT code and VASP agreed within 0.05 eV on a centre and 1 point on a share nine times in ten, but another choice of orbitals often changes a share by 10 to 60% of itself, and typically moves a centre by 0.1 eV, or by 0.3 for an early metal's d and 0.7 for a metal's p."}, "notes": ["Our DFT code projects the states on free atoms' orbitals, made orthogonal by Löwdin's method, and our own script averages over energy, so counts and shares are approximate.", "A shell's centre is the mean energy of the middle 80% of its filled states, over all its element's atoms, and its marks are the means around their 10% and 90% points. Its count includes its share of the bonds, so a formally empty shell has one too.", "Energies are from the Fermi level, and states are counted down to −12 eV, or −17 for Th 6d and Si 3p. A shell may have gaps between its marks, so its centre is a mean and needn't be a level. Weight in a distant band can pull a mark far out, and the centre too.", "Densities of states are of both spins, and are converged to about 5%, except beside narrow peaks and in dips. Those at the Fermi level are averaged over about 0.1 eV, so beside a steep edge they take in its tail.", "The rest of the states lies in shells that aren't named, such as most elements' outer s, or in no orbital, as between the atoms. Most metals' empty p shells aren't projected on, so their neighbours' counts and shares take in part of that weight.", "The d shell of Th is wide enough to take in part of the neighbours' states, so its weight in the filled states and at the Fermi level can be too high.", "The f shell of Th is empty in the free atom, so its count is mixed in from other states, and its weight in the filled states and at the Fermi level depends much on the projection.", "These states are calculated without spin–orbit coupling, which would split Au 5d, Th 5f and Th 6d."], "structure": {"cell": {"a": 4.233, "c": 8.232}, "sites": [["Th", "2g", 0, 0, 0.2622], ["Au", "1c", "1/3", "2/3", 0], ["Si", "1d", "1/3", "2/3", 0.5], ["Si", "1e", "2/3", "1/3", 0], ["Si", "1f", "2/3", "1/3", 0.5]], "relaxed_in": "r²SCAN", "starting_structure": "a guess, made by putting other elements into another crystal's structure, and relaxing or resizing it with learned potentials"}, "values": {"filled_shells": {"Th 6d": {"electrons_per_atom": 2.9, "centre_eV": -2.89, "lower_mark_eV": -8.1, "upper_mark_eV": -0.8}, "Th 5f": {"electrons_per_atom": 0.5, "centre_eV": -1.97, "lower_mark_eV": -6.1, "upper_mark_eV": -0.2}, "Au 5d": {"electrons_per_atom": 9.4, "centre_eV": -6.03, "lower_mark_eV": -7.2, "upper_mark_eV": -4.4}, "Si 3p": {"electrons_per_atom": 2.8, "centre_eV": -3.56, "lower_mark_eV": -7.4, "upper_mark_eV": -1.2}}, "states_at_the_fermi_level_per_eV_per_atom": 0.36, "mean_states_per_eV_per_atom_in_ranges_from_the_fermi_level": {"−1.5 to 0 eV": 0.5, "−0.3 to 0 eV": 0.29, "0 to 0.3 eV": 0.48, "0 to 1.5 eV": 0.72}, "shares_at_the_fermi_level_percent": {"Th 6d": 35, "Th 5f": 27, "Si 3p": 21, "Au 5d": 2, "the rest": 15}, "states_at_the_fermi_level_per_eV_per_atom_of_its_element": {"Th 6d": 0.38, "Th 5f": 0.3, "Au 5d": 0.047, "Si 3p": 0.15}}, "ground_state": {"method": "r²SCAN", "program": "our DFT code", "energy_above_hull_meV_per_atom": 0, "magnetic_order": "none"}, "notes_on_the_results": {"notes": ["Within 1.5 eV of the Fermi level the density of states, per eV and atom and averaged over about 0.1 eV, is highest (1.64) at the upper end of that range. Within 1.5 eV of the Fermi level it is lowest (0.24) at −0.60 eV."]}, "run_times": {"this_property": ["Our DFT code, r²SCAN single point with density of states (6 atoms, 500 k-points, 2,592-point k-mesh for the density of states): 19 s on 4 vCPUs (AMD EPYC)."]}}